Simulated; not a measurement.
{"material": "P6₃/m Si₃N₄(10-10) on R-3m Bi₂GeTe₄(0001)", "family": "junctions of semiconductors and insulators", "design": {"substrate": "Bi2GeTe4", "film": "Si3N4", "fit": 1}, "method": "One abrupt interface between two stoichiometric slabs in vacuum, at 0 K, with the film strained to the substrate. Indices are on the axes of each space group's standard setting. Each crystal was relaxed beforehand in r²SCAN+rVV10 in VASP. The learned potential PET-MAD ranked its faces and endings, and with D3 chose the arrangement, and but for magnetic metals and some other magnets set the film's thinning and inner displacements and each slab's far face, which DFT holds as they are. r²SCAN+rVV10 in our DFT code (PAW, 480 eV, dipole correction) relaxed up to 6 Å on each side of the interface, and the same atoms of each slab alone, for up to three pairs of endings. The values are those of the pair with the highest work of separation less the cost of its two cuts, which is the potential's less what the bare slabs gain in DFT. Band edges are those of the unstrained bulk crystals in HSE06, plus any spin–orbit shift, lined up by the atoms' potentials in each slab's middle, and followed to the interface along any field there. The spin–orbit shifts of Bi₂GeTe₄ are HSE06's own, on that build. They're how far the whole zone's edges move, against the mean potential, when the coupling is turned on.", "check_against_measurements": {"summary": "The valence offsets were compared with published measurements on 103 pairs, whatever face was measured, and the conduction offsets on 40, many of them derived from measured gaps. They were 0.91 and 0.93 eV off (root mean square). Half of the valence offsets were within 0.38 eV, but 19 missed by over 1 eV, and the worst by 3.9 eV. Sorted afterwards, those with a face that is said to be made neutral by a partly filled plane, or with a warning of a field, did no better than predicting no change, and those with a gap of over 6 eV were about 1.2 eV off. The work and the dipole are unchecked. About a fifth of the library was added after this comparison: most of its magnets, ordered alloys and semimetals, every crystal of over 24 atoms, and those with Pr, Nd or a noble gas.", "properties": {"valence offset": {"bar": "missed, with a mean error in a change of 0.92 eV, against a bar of 0.35 and 1.76 for predicting no change", "least_change_taken_as_resolved": "0.95 eV"}, "conduction offset": {"bar": "missed, with a mean error in a change of 0.70 eV, against a bar of 0.35 and 1.42 for predicting no change", "least_change_taken_as_resolved": "0.95 eV"}}}, "known_limit": "Our DFT code often warns that a k-mesh, which is shifted off Γ, lacks the crystal's symmetry. For 107 bulk crystals with that warning, the HSE06 gaps were within 0.1 eV of VASP's. Its effect on the slabs is untested.", "warnings": ["Nothing tests how far the two crystals would react in time, or whether this interface could be grown. Other faces, endings or oxygen contents can give very different values."], "caution": "Some of these results are doubtful; see the notes after them.", "substrate": {"formula": "Bi2GeTe4", "space_group": "R-3m", "lattice_lengths_A": [4.333, 4.333, 42.277], "face": "(0001)", "cells_in_the_ending": 1, "outer_planes_before_relaxing": "Te, Bi at 1.7 Å", "on_the_relaxed_bare_face": "each element's outermost atom lies at a depth of 0.0 Å for Te, 1.7 Å for Bi and 5.5 Å for Ge", "hse06_gap_eV": 0.11, "r2scan_rvv10_gap_without_spin_orbit_coupling_eV": 0.88, "spin_orbit_coupling_included": true, "bare_ionisation_energy_eV": 5.15, "bare_electron_affinity_eV": 5.04}, "film": {"formula": "Si3N4", "space_group": "P6_3/m", "lattice_lengths_A": [7.597, 7.597, 2.903], "face": "(10-10)", "cells_in_the_ending": 1, "outer_planes_before_relaxing": "Si, N₃ at 0.6 Å, Si at 1.1 Å, Si at 1.5 Å", "on_the_relaxed_bare_face": "each element's outermost atom lies at a depth of 0.0 Å for N and 0.2 Å for Si", "note": "The lattice lengths are the unstrained crystal's, and the bare levels the strained film's.", "hse06_gap_eV": 5.78, "r2scan_rvv10_gap_without_spin_orbit_coupling_eV": 4.97, "spin_orbit_coupling_included": false, "bare_ionisation_energy_eV": 7.44, "bare_electron_affinity_eV": 1.65}, "fit": "3 cells of Si₃N₄(10-10) on 4 of Bi₂GeTe₄(0001), with [1-210] along [10-10], in 65.0 Å² and 182 atoms; the film is strained by −0.5% and −1.2% in the plane and +0.7% along its normal", "values": {"valence_offset_eV": -1.59, "conduction_offset_eV": 4.09, "work_of_separation_J_per_m2": 0.71, "shortest_distance_across_A": 2.19, "interface_dipole_eV": 0.7, "alignment": "straddling (type I), with the lower conduction edge in Bi₂GeTe₄ and the higher valence edge in Bi₂GeTe₄"}, "standard_errors": {}, "definitions": {"valence_offset_eV": "The film's valence edge less the substrate's.", "conduction_offset_eV": "The film's conduction edge less the substrate's.", "work_of_separation_J_per_m2": "The energy to part the interface into two relaxed slabs, with the film still strained.", "shortest_distance_across_A": "The shortest distance between an atom of the substrate and one of the film.", "interface_dipole_eV": "How far joining raises the film's levels against the substrate's, from where a common vacuum level puts them."}, "search": ["the learned potential PET-MAD, with D3's dispersion, relaxed 32 placings, and has a work of separation of 0.69 J/m² for this one", "Bi₂GeTe₄ ends, before relaxing and in one cell of its face, in Te, Bi at 1.7 Å", "Si₃N₄ ends, before relaxing and in one cell of its face, in Si, N₃ at 0.6 Å, Si at 1.1 Å, Si at 1.5 Å"], "other_endings": [], "bonding": "shortest distance across 2.19 Å (N–Te, the film's atom first); contacts within 1.17 times their covalent radii and 0.7 Å of both atoms' shortest: N–Te 1.5 per nm² at 2.19 Å, Si–Te 3.1 per nm² at 2.59 Å", "structure": {"cell_A": [[0.0, 7.504, 0.0], [-8.665, 0.0, 0.0], [0.0, 0.0, 60.48]], "symbols": "Te Bi Te Ge Te Bi Te Te Bi Te Ge Te Bi Te Te Bi Te Ge Te Bi Te Te Bi Te Ge Te Bi Te Te Bi Te Ge Te Bi Te Te Bi Te Ge Te Bi Te Te Bi Te Ge Te Bi Te Te Bi Te Ge Te Bi Te Si N N N Si Si N N Si Si N N N Si Si N N N Si Si N N Si Si N N N Si Si N N N Si Si N N Si Si N N N Si Si N N N Si Si N N Si Si N N N Si Si N N N Si Si N N Si Si N N N Si Si N N N Si Si N N Si Si N N N Si Si N N N Si Si N N Si Si N N N Si Si N N N Si Si N N Si Si N N N Si Si N N N Si Si N N Si Si N N N Si", "substrate_atoms": 56, "positions_from_the_learned_potential_A": [[-2.16, 1.25, 7.52], [-6.49, 3.75, 9.27], [-4.33, 2.5, 11.37], [-2.17, 1.25, 13.01], [-6.5, 3.75, 14.66], [-4.33, 2.5, 16.75], [-2.17, 1.25, 18.5], [-2.17, 3.75, 21.62], [-4.33, 2.5, 23.36], [-2.17, 1.25, 25.46], [-4.33, 0.0, 27.1], [-4.34, 2.54, 28.74], [-2.21, 1.01, 30.94], [-4.33, 7.48, 33.0], [-4.33, 5.0, 7.52], [-8.66, 0.0, 9.27], [-6.5, 6.26, 11.37], [-4.33, 5.0, 13.01], [-8.67, 7.5, 14.66], [-6.5, 6.25, 16.75], [-4.33, 5.0, 18.5], [-4.33, 7.5, 21.62], [-6.5, 6.25, 23.36], [-4.33, 5.0, 25.46], [-6.5, 3.75, 27.1], [-6.55, 6.24, 28.72], [-4.33, 5.15, 30.71], [-6.41, 3.72, 32.36], [-6.5, 1.25, 7.52], [-2.16, 3.75, 9.27], [-8.66, 2.5, 11.37], [-6.5, 1.25, 13.01], [-2.17, 3.75, 14.66], [-8.67, 2.5, 16.75], [-6.5, 1.25, 18.5], [-6.5, 3.75, 21.62], [-8.67, 2.5, 23.36], [-6.5, 1.25, 25.46], [0.0, 0.0, 27.1], [-0.0, 2.49, 28.84], [-6.46, 1.0, 30.95], [-0.0, 0.03, 32.78], [-8.66, 5.0, 7.52], [-4.33, 0.0, 9.27], [-2.16, 6.26, 11.37], [-8.67, 5.0, 13.01], [-4.33, 7.5, 14.66], [-2.17, 6.25, 16.75], [-8.67, 5.0, 18.5], [-0.0, 7.5, 21.62], [-2.17, 6.25, 23.36], [-8.67, 5.0, 25.46], [-2.17, 3.75, 27.1], [-2.12, 6.24, 28.72], [-0.01, 5.21, 30.77], [-2.26, 3.71, 32.37], [-7.25, 3.52, 52.81], [-0.02, 7.5, 52.96], [-0.03, 2.72, 52.9], [-7.24, 5.12, 52.64], [-0.02, 6.06, 52.23], [-0.02, 1.21, 51.89], [-7.24, 1.51, 50.93], [-0.02, 6.09, 50.48], [-7.24, 6.16, 49.53], [-7.24, 1.63, 49.19], [-0.02, 2.46, 48.73], [-7.24, 4.81, 48.48], [-7.24, 0.05, 48.51], [-0.02, 4.01, 47.99], [-7.24, 7.32, 46.79], [-0.02, 3.79, 46.28], [-0.02, 6.53, 46.29], [-7.24, 1.38, 46.07], [-0.02, 2.21, 45.6], [-0.02, 5.16, 45.23], [-7.24, 5.2, 44.28], [-0.02, 2.38, 43.88], [-7.24, 2.42, 42.92], [-7.24, 5.38, 42.55], [-0.02, 6.2, 42.09], [-7.24, 1.06, 41.87], [-7.24, 3.79, 41.88], [-0.02, 0.26, 41.36], [-7.24, 3.57, 40.17], [-0.02, 0.01, 39.62], [-0.02, 2.77, 39.69], [-7.24, 5.12, 39.39], [-0.02, 5.92, 38.94], [-0.02, 1.42, 38.64], [-7.24, 1.49, 37.71], [-0.02, 5.91, 37.12], [-7.16, 6.44, 36.21], [-7.25, 1.7, 35.98], [-0.03, 2.68, 35.71], [-7.21, 4.97, 35.28], [-7.28, 0.23, 35.24], [-0.02, 4.36, 35.81], [-1.47, 3.52, 52.81], [-2.91, 7.5, 52.96], [-2.91, 2.72, 52.9], [-1.47, 5.12, 52.64], [-2.91, 6.06, 52.23], [-2.91, 1.21, 51.89], [-1.47, 1.51, 50.93], [-2.91, 6.09, 50.48], [-1.47, 6.16, 49.53], [-1.47, 1.63, 49.19], [-2.91, 2.46, 48.73], [-1.47, 4.81, 48.48], [-1.47, 0.05, 48.51], [-2.91, 4.01, 47.99], [-1.47, 7.32, 46.79], [-2.91, 3.79, 46.28], [-2.91, 6.53, 46.29], [-1.47, 1.38, 46.07], [-2.91, 2.21, 45.6], [-2.91, 5.16, 45.23], [-1.47, 5.2, 44.28], [-2.91, 2.38, 43.88], [-1.47, 2.42, 42.92], [-1.47, 5.38, 42.55], [-2.91, 6.2, 42.09], [-1.47, 1.06, 41.87], [-1.47, 3.79, 41.88], [-2.91, 0.26, 41.36], [-1.47, 3.57, 40.17], [-2.91, 0.03, 39.66], [-2.91, 2.77, 39.69], [-1.48, 5.12, 39.39], [-2.92, 5.97, 38.95], [-2.92, 1.41, 38.63], [-1.47, 1.49, 37.71], [-2.94, 6.21, 37.24], [-1.55, 6.44, 36.22], [-1.47, 1.69, 35.98], [-2.92, 2.57, 35.56], [-1.51, 4.96, 35.28], [-1.45, 0.23, 35.24], [-2.88, 4.09, 34.85], [-4.36, 3.52, 52.81], [-5.8, 7.5, 52.96], [-5.8, 2.72, 52.9], [-4.36, 5.12, 52.64], [-5.8, 6.06, 52.23], [-5.8, 1.21, 51.89], [-4.35, 1.51, 50.93], [-5.8, 6.09, 50.48], [-4.36, 6.16, 49.53], [-4.36, 1.63, 49.19], [-5.8, 2.46, 48.73], [-4.36, 4.81, 48.48], [-4.36, 0.05, 48.51], [-5.8, 4.01, 47.99], [-4.36, 7.32, 46.79], [-5.8, 3.79, 46.28], [-5.8, 6.53, 46.29], [-4.36, 1.38, 46.07], [-5.8, 2.21, 45.6], [-5.8, 5.16, 45.23], [-4.36, 5.2, 44.28], [-5.8, 2.38, 43.88], [-4.36, 2.42, 42.92], [-4.36, 5.38, 42.55], [-5.8, 6.2, 42.09], [-4.36, 1.06, 41.87], [-4.36, 3.79, 41.88], [-5.8, 0.26, 41.36], [-4.36, 3.57, 40.17], [-5.8, 0.03, 39.66], [-5.8, 2.77, 39.69], [-4.36, 5.12, 39.4], [-5.79, 5.97, 38.95], [-5.79, 1.41, 38.63], [-4.36, 1.49, 37.68], [-5.77, 6.21, 37.23], [-4.36, 6.31, 36.25], [-4.36, 1.68, 35.96], [-5.79, 2.57, 35.56], [-4.35, 4.92, 35.13], [-4.36, 0.16, 35.25], [-5.83, 4.09, 34.84]], "relaxed_positions_A": [[-2.16, 1.25, 7.52], [-6.49, 3.75, 9.27], [-4.33, 2.5, 11.37], [-2.17, 1.25, 13.01], [-6.5, 3.75, 14.66], [-4.33, 2.5, 16.75], [-2.17, 1.25, 18.5], [-2.17, 3.75, 21.62], [-4.33, 2.5, 23.36], [-2.17, 1.25, 25.46], [-4.33, 0.0, 27.1], [-4.33, 2.49, 28.72], [-2.25, 0.97, 30.94], [-4.33, 7.49, 33.11], [-4.33, 5.0, 7.52], [-8.66, 0.0, 9.27], [-6.5, 6.26, 11.37], [-4.33, 5.0, 13.01], [-8.67, 7.5, 14.66], [-6.5, 6.25, 16.75], [-4.33, 5.0, 18.5], [-4.33, 7.5, 21.62], [-6.5, 6.25, 23.36], [-4.33, 5.0, 25.46], [-6.5, 3.75, 27.1], [-6.55, 6.24, 28.74], [-4.33, 5.27, 30.72], [-6.39, 3.72, 32.36], [-6.5, 1.25, 7.52], [-2.16, 3.75, 9.27], [-8.66, 2.5, 11.37], [-6.5, 1.25, 13.01], [-2.17, 3.75, 14.66], [-8.67, 2.5, 16.75], [-6.5, 1.25, 18.5], [-6.5, 3.75, 21.62], [-8.67, 2.5, 23.36], [-6.5, 1.25, 25.46], [0.0, 0.0, 27.1], [-0.0, 2.5, 28.76], [-6.42, 0.97, 30.95], [-0.01, -0.02, 32.79], [-8.66, 5.0, 7.52], [-4.33, 0.0, 9.27], [-2.16, 6.26, 11.37], [-8.67, 5.0, 13.01], [-4.33, 7.5, 14.66], [-2.17, 6.25, 16.75], [-8.67, 5.0, 18.5], [0.0, 7.5, 21.62], [-2.17, 6.25, 23.36], [-8.67, 5.0, 25.46], [-2.17, 3.75, 27.1], [-2.12, 6.24, 28.74], [-0.01, 5.21, 30.78], [-2.29, 3.72, 32.37], [-7.24, 3.53, 52.85], [-0.02, 7.52, 52.99], [-0.02, 2.74, 52.94], [-7.24, 5.14, 52.67], [-0.02, 6.07, 52.27], [-0.02, 1.23, 51.93], [-7.24, 1.53, 50.97], [-0.02, 6.11, 50.52], [-7.24, 6.18, 49.57], [-7.24, 1.65, 49.23], [-0.02, 2.48, 48.77], [-7.24, 4.83, 48.52], [-7.24, 0.07, 48.55], [-0.02, 4.03, 48.03], [-7.24, 7.34, 46.83], [-0.02, 3.81, 46.31], [-0.02, 6.54, 46.32], [-7.24, 1.4, 46.11], [-0.02, 2.23, 45.64], [-0.02, 5.18, 45.27], [-7.24, 5.22, 44.31], [-0.02, 2.4, 43.92], [-7.24, 2.44, 42.96], [-7.24, 5.39, 42.59], [-0.02, 6.22, 42.13], [-7.24, 1.08, 41.91], [-7.24, 3.81, 41.92], [-0.02, 0.28, 41.4], [-7.24, 3.59, 40.21], [-0.02, 0.03, 39.65], [-0.02, 2.79, 39.73], [-7.24, 5.14, 39.43], [-0.02, 5.94, 38.97], [-0.02, 1.44, 38.67], [-7.24, 1.5, 37.74], [-0.02, 5.93, 37.16], [-7.17, 6.45, 36.24], [-7.24, 1.71, 36.01], [-0.02, 2.69, 35.75], [-7.21, 4.98, 35.3], [-7.26, 0.25, 35.27], [-0.02, 4.37, 35.82], [-1.47, 3.53, 52.85], [-2.91, 7.52, 52.99], [-2.91, 2.74, 52.94], [-1.47, 5.14, 52.67], [-2.91, 6.07, 52.27], [-2.91, 1.23, 51.93], [-1.46, 1.53, 50.97], [-2.91, 6.11, 50.52], [-1.47, 6.18, 49.57], [-1.47, 1.65, 49.23], [-2.91, 2.48, 48.77], [-1.47, 4.83, 48.52], [-1.47, 0.07, 48.55], [-2.91, 4.03, 48.03], [-1.47, 7.34, 46.83], [-2.91, 3.81, 46.31], [-2.91, 6.54, 46.32], [-1.47, 1.4, 46.11], [-2.91, 2.23, 45.64], [-2.91, 5.18, 45.27], [-1.47, 5.22, 44.31], [-2.91, 2.4, 43.92], [-1.47, 2.44, 42.96], [-1.47, 5.39, 42.59], [-2.91, 6.22, 42.13], [-1.47, 1.08, 41.91], [-1.47, 3.81, 41.92], [-2.91, 0.28, 41.4], [-1.47, 3.59, 40.21], [-2.91, 0.05, 39.69], [-2.91, 2.79, 39.73], [-1.47, 5.14, 39.43], [-2.92, 5.98, 38.98], [-2.91, 1.43, 38.67], [-1.47, 1.5, 37.74], [-2.93, 6.23, 37.27], [-1.54, 6.45, 36.24], [-1.46, 1.71, 36.0], [-2.92, 2.59, 35.59], [-1.5, 4.98, 35.3], [-1.45, 0.25, 35.26], [-2.87, 4.11, 34.86], [-4.36, 3.53, 52.85], [-5.79, 7.52, 52.99], [-5.8, 2.74, 52.94], [-4.35, 5.14, 52.67], [-5.8, 6.07, 52.27], [-5.8, 1.23, 51.93], [-4.35, 1.53, 50.97], [-5.8, 6.11, 50.52], [-4.35, 6.18, 49.57], [-4.35, 1.65, 49.23], [-5.8, 2.48, 48.77], [-4.35, 4.83, 48.52], [-4.35, 0.07, 48.55], [-5.8, 4.03, 48.03], [-4.35, 7.34, 46.83], [-5.8, 3.81, 46.31], [-5.8, 6.54, 46.32], [-4.35, 1.4, 46.11], [-5.8, 2.23, 45.64], [-5.8, 5.18, 45.27], [-4.35, 5.22, 44.31], [-5.8, 2.4, 43.92], [-4.35, 2.44, 42.96], [-4.35, 5.39, 42.59], [-5.8, 6.22, 42.13], [-4.35, 1.08, 41.91], [-4.35, 3.81, 41.92], [-5.8, 0.28, 41.4], [-4.35, 3.59, 40.21], [-5.8, 0.05, 39.69], [-5.8, 2.79, 39.73], [-4.35, 5.14, 39.44], [-5.79, 5.98, 38.98], [-5.79, 1.43, 38.67], [-4.35, 1.51, 37.72], [-5.78, 6.23, 37.27], [-4.35, 6.32, 36.28], [-4.35, 1.71, 36.0], [-5.79, 2.6, 35.59], [-4.35, 4.94, 35.15], [-4.35, 0.18, 35.29], [-5.83, 4.11, 34.86]], "largest_force_eV_per_A": 0.079}, "notes_on_the_results": {"warnings": ["Spin–orbit coupling may close or invert Bi₂GeTe₄'s gap, so its edges may be out by a few tenths of an eV.", "Alone, the slab of Si₃N₄ has states deep in its gap, as a face that isn't fully reconstructed does. Its bare levels, the dipole and the work may therefore be far from a real surface's, and so may the line-up where the crystals hardly bond.", "The comparison with measurements had no search of the whole zone, and took every spin–orbit shift from r²SCAN, so it doesn't test how the edges of Bi₂GeTe₄ are found here."]}, "run_times": ["structure search with the learned potential PET-MAD and D3 (182 atoms): 682 s on 16 vCPUs (AMD EPYC).", "r²SCAN+rVV10 potentials and edges of a bulk crystal in our DFT code, 2 runs (7 to 14 atoms): 7 s each on 16 vCPUs (AMD EPYC).", "HSE06 band edges of a bulk crystal in our DFT code, 2 runs (7 to 14 atoms): 12 to 14 s each on 16 vCPUs (AMD EPYC).", "r²SCAN+rVV10 relaxation of a slab in our DFT code, 3 runs (56 to 182 atoms): 61 to 529 s each on 16 vCPUs (AMD EPYC).", "r²SCAN+rVV10 single point of a slab in our DFT code, 3 runs (56 to 182 atoms): 59 to 410 s each on 16 vCPUs (AMD EPYC).", "HSE06 band edges of Bi₂GeTe₄, at listed points and over the zone, in our DFT code (7 atoms): 21 s on 16 vCPUs (Intel Xeon).", "HSE06 band edges of Bi₂GeTe₄ over the zone, without and with spin–orbit coupling, each started from r²SCAN, in our DFT code (7 atoms): 93 s on 16 vCPUs (Intel Xeon).", "HSE06 band edges of Si₃N₄, at listed points and over the zone, in our DFT code (14 atoms): 13 s on 16 vCPUs (Intel Xeon)."]}